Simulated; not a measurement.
{"formula": "RbGeAt3", "space_group": "P2_1/m", "property": "orbital make-up of the electronic states", "method": {"name": "r²SCAN+rVV10, with Löwdin's projections of the states", "program": "our DFT code", "known_error": "In our tests on 61 crystals, our DFT code and VASP agreed within 0.05 eV on a centre and 1 point on a share nine times in ten, but another choice of orbitals often changes a share by 10 to 60% of itself, and typically moves a centre by 0.1 eV, or by 0.3 for an early metal's d and 0.7 for a metal's p."}, "notes": ["Our DFT code projects the states on free atoms' orbitals, made orthogonal by Löwdin's method, and our own script averages over energy, so counts and shares are approximate.", "A shell's centre is the mean energy of the middle 80% of its filled states, over all its element's atoms, and its marks are the means around their 10% and 90% points. Its count includes its share of the bonds, so a formally empty shell has one too.", "Energies are from the valence-band top, and states are counted down to −17 eV. A shell may have gaps between its marks, so its centre is a mean and needn't be a level. Weight in a distant band can pull a mark far out, and the centre too.", "The shares of the highest filled and the lowest empty state are means over any states that are degenerate with them. Those within 0.3 eV can differ, since a flatter band nearby can outweigh that state.", "The rest of the states lies in shells that aren't named, such as most elements' outer s, or in no orbital, as between the atoms. Most metals' empty p shells aren't projected on, so their neighbours' counts and shares take in part of that weight.", "These states are calculated without spin–orbit coupling, which would split At 6p and Rb 4p.", "The remaining notes are on the crystal's structure and ground state.", "Nearly all the compounds of At from which the hull is built are copies of like elements' compounds, so a missing competing phase is likelier than usual.", "Spin–orbit coupling, left out unless a result names it, is strong in At. In our r²SCAN tests it raised four astatides' formation energies by 0.2 eV per At atom, lowered KAtF₄'s by as much, and narrowed the astatides' gaps by up to 0.9 eV.", "The gap in r²SCAN+rVV10 is typically 20 to 30% too narrow, by our tests.", "With spin–orbit coupling a gap in r²SCAN+rVV10 is usually too narrow, so it needn't be nearer the real one than the gap without."], "caution": "The crystal's structure or ground state is in some doubt; see the notes after the results.", "structure": {"cell": {"a": 6.776, "b": 8.369, "c": 8.009, "beta": 106.97}, "sites": [["Rb", "2e", 0.2007, 0.25, 0.2945], ["Ge", "2e", 0.48, 0.25, 0.9264], ["At", "2e", 0.848, 0.25, 0.8389], ["At", "4f", 0.304, -0.01, 0.6975]], "relaxed_in": "r²SCAN+rVV10", "starting_structure": "a guess, made by putting other elements into a known structure and scaling its cell"}, "values": {"filled_shells": {"Rb 4p": {"electrons_per_atom": 6.0, "centre_eV": -10.86, "lower_mark_eV": -10.9, "upper_mark_eV": -10.8}, "Ge 4s": {"electrons_per_atom": 1.9, "centre_eV": -6.98, "lower_mark_eV": -8.9, "upper_mark_eV": -0.9}, "Ge 4p": {"electrons_per_atom": 2.0, "centre_eV": -2.77, "lower_mark_eV": -9.1, "upper_mark_eV": -1.0}, "At 6p": {"electrons_per_atom": 5.3, "centre_eV": -1.71, "lower_mark_eV": -3.4, "upper_mark_eV": -0.6}}, "shares_within_0.3_eV_of_the_valence_band_top_percent": {"At 6p": 77, "Ge 4s": 14, "Ge 4p": 8, "the rest": 1}, "shares_within_0.3_eV_of_the_conduction_band_bottom_percent": {"Ge 4p": 57, "At 6p": 23, "Ge 4s": 3, "the rest": 18}, "shares_of_the_highest_filled_state_percent": {"At 6p": 75, "Ge 4s": 14, "Ge 4p": 9, "the rest": 1}, "shares_of_the_lowest_empty_state_percent": {"Ge 4p": 57, "At 6p": 19, "Ge 4s": 3, "the rest": 21}}, "ground_state": {"method": "r²SCAN+rVV10", "program": "our DFT code", "energy_above_hull_meV_per_atom": 33, "magnetic_order": "none"}, "notes_on_the_results": {"notes": ["The highest energy at which Rb 4p holds most of the states is −10.79 eV, and the next band begins 2.90 eV above that.", "The remaining notes are on the crystal's structure and ground state.", "The crystal's relaxation moved far from the starting structure.", "The crystal lies 33 meV per atom above another structure of this formula, one built by analogy with a form of RbSnI₃, in space group Pnma."]}, "run_times": {"this_property": ["Our DFT code, r²SCAN+rVV10 single point with density of states (10 atoms, 48 k-points, 504-point k-mesh for the density of states): 62 s on 16 vCPUs (Intel Xeon)."]}}